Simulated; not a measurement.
{"material": "amorphous Si₄₆Al₃₇Y₁₇ oxynitride with 7% N", "family": "silicate, aluminate and oxynitride glasses", "design": {"Al": 37, "Mg": 0, "Sr": 0, "La": 0, "Y": 17, "Sc": 0, "Ta": 0, "Ti": 0, "nitrogen": 7}, "nominal_atomic_percent": {"Si": 17.22, "Al": 13.85, "Y": 6.36, "O": 58.19, "N": 4.38}, "method": "One small cell of this glass, which a learned potential quenched from the melt. r²SCAN in the DFT code relaxed the atoms without spin, in a cell whose volume the potential had set, and HSE06 was run on the result. A gap lies between a cell's highest filled and lowest empty levels at Γ, so tail and defect states count. The formation energy is from the elements' crystals and O₂ and N₂ molecules, with no correction. The quench is many orders of magnitude faster than any real melt's, and the glass has no hydrogen or pores, so a deposited film may be denser or lighter. This composition may crystallise, unmix or lose nitrogen when it is really melted.", "check_against_measurements": "None of these values has been checked against measurements.", "atoms_in_the_cell": {"Al": 11, "N": 4, "O": 46, "Si": 14, "Y": 5}, "shows_crystalline_order": false, "formation_energy_ev_per_atom": -2.978, "r2scan_gap_ev": 3.654, "hse06_gap_ev": 4.607, "relaxation": {"converged": true, "steps": 8, "energy_change_ev": -0.128, "largest_force_left_ev_per_angstrom": 0.05}, "structure_from_the_learned_potential": {"cubic_cell_side_angstrom": 10.161, "positions_angstrom": {"Al": [[6.852, 2.707, 2.315], [8.604, 7.519, 3.957], [2.82, 0.9, 6.479], [4.672, 1.053, 3.891], [7.631, 7.078, 1.006], [1.66, 8.604, 3.506], [0.175, 6.173, 2.637], [1.398, 6.459, 8.222], [0.224, 0.776, 5.065], [4.387, 9.736, 8.435], [5.034, 5.74, 0.633]], "N": [[2.586, 8.413, 1.891], [2.559, 3.819, 3.256], [8.036, 4.339, 8.232], [10.058, 4.707, 3.655]], "O": [[8.84, 1.874, 7.533], [1.018, 2.42, 9.247], [0.271, 7.587, 3.869], [7.459, 1.11, 2.738], [6.158, 2.462, 8.496], [0.333, 3.827, 7.02], [5.132, 2.645, 3.183], [4.379, 4.486, 1.63], [5.918, 5.029, 9.504], [3.791, 3.044, 9.44], [8.748, 6.922, 2.314], [2.94, 8.192, 4.631], [0.621, 2.508, 2.137], [7.42, 8.495, 0.037], [3.343, 9.191, 7.109], [7.448, 4.006, 3.246], [1.408, 6.037, 1.417], [4.662, 9.894, 2.644], [4.039, 9.735, 10.101], [7.164, 3.051, 0.64], [7.368, 6.997, 7.921], [4.907, 3.861, 6.895], [8.562, 6.055, 10.13], [2.57, 0.984, 1.612], [2.458, 6.744, 6.882], [1.081, 0.381, 6.565], [7.285, 8.692, 3.817], [1.492, 7.725, 9.478], [6.002, 9.252, 8.075], [8.197, 3.732, 5.683], [0.164, 0.228, 0.726], [3.658, 6.624, 0.125], [4.425, 1.13, 7.532], [4.936, 7.355, 5.867], [9.88, 6.398, 7.8], [7.937, 6.109, 4.803], [4.88, 5.29, 4.125], [1.848, 4.829, 8.848], [6.106, 0.592, 4.905], [3.288, 0.952, 4.844], [6.019, 6.776, 1.684], [2.66, 2.643, 7.19], [8.453, 9.508, 7.981], [0.532, 2.408, 4.749], [8.662, 0.342, 5.091], [0.815, 0.062, 3.407]], "Si": [[8.552, 5.955, 8.545], [6.844, 3.702, 9.373], [4.446, 2.77, 8.007], [0.993, 3.391, 3.583], [7.443, 0.165, 4.02], [3.516, 9.794, 1.447], [2.273, 7.245, 0.658], [4.189, 4.103, 3.223], [8.492, 4.591, 4.285], [1.514, 3.422, 8.065], [7.355, 8.51, 8.609], [3.386, 7.823, 6.178], [0.938, 0.911, 1.928], [8.946, 3.427, 7.121]], "Y": [[2.366, 3.696, 0.749], [6.979, 0.869, 7.006], [6.022, 5.458, 6.193], [0.075, 0.432, 8.703], [5.036, 7.607, 3.542]]}}, "structure_relaxed_by_dft": {"cubic_cell_side_angstrom": 10.161, "positions_angstrom": {"Al": [[6.882, 2.719, 2.3], [8.612, 7.518, 3.943], [2.816, 0.964, 6.475], [4.681, 1.078, 3.886], [7.63, 7.043, 1.004], [1.66, 8.603, 3.505], [0.184, 6.158, 2.615], [1.404, 6.438, 8.217], [0.233, 0.794, 5.091], [4.36, 9.732, 8.432], [5.033, 5.742, 0.615]], "N": [[2.594, 8.412, 1.893], [2.581, 3.763, 3.247], [8.027, 4.346, 8.208], [10.075, 4.709, 3.655]], "O": [[8.808, 1.878, 7.525], [1.037, 2.386, 9.227], [0.279, 7.576, 3.864], [7.495, 1.125, 2.75], [6.16, 2.464, 8.486], [0.331, 3.814, 7.034], [5.165, 2.66, 3.168], [4.367, 4.507, 1.626], [5.906, 5.031, 9.476], [3.834, 3.007, 9.484], [8.754, 6.905, 2.311], [2.94, 8.2, 4.633], [0.594, 2.494, 2.167], [7.37, 8.453, 0.029], [3.314, 9.184, 7.118], [7.465, 4.039, 3.221], [1.44, 6.031, 1.426], [4.655, 9.919, 2.638], [4.008, 9.75, 10.095], [7.173, 3.078, 0.628], [7.366, 6.988, 7.915], [4.908, 3.868, 6.9], [8.565, 6.031, 10.122], [2.557, 0.991, 1.617], [2.474, 6.724, 6.874], [1.09, 0.422, 6.598], [7.306, 8.703, 3.806], [1.476, 7.697, 9.48], [5.962, 9.219, 8.055], [8.215, 3.716, 5.656], [0.156, 0.212, 0.753], [3.671, 6.646, 0.1], [4.416, 1.13, 7.528], [4.929, 7.377, 5.863], [9.884, 6.393, 7.781], [7.953, 6.111, 4.804], [4.868, 5.303, 4.117], [1.85, 4.812, 8.857], [6.116, 0.6, 4.905], [3.31, 0.993, 4.854], [6.014, 6.759, 1.694], [2.696, 2.69, 7.204], [8.404, 9.52, 7.993], [0.552, 2.417, 4.775], [8.682, 0.328, 5.093], [0.83, 0.062, 3.437]], "Si": [[8.558, 5.95, 8.536], [6.838, 3.712, 9.354], [4.431, 2.777, 8.016], [1.006, 3.39, 3.598], [7.457, 0.179, 4.028], [3.507, 9.81, 1.449], [2.282, 7.24, 0.648], [4.196, 4.107, 3.209], [8.505, 4.598, 4.274], [1.511, 3.42, 8.069], [7.314, 8.494, 8.608], [3.374, 7.827, 6.181], [0.924, 0.909, 1.945], [8.942, 3.43, 7.106]], "Y": [[2.387, 3.63, 0.764], [6.944, 0.869, 7.038], [6.011, 5.463, 6.224], [0.029, 0.458, 8.74], [5.005, 7.581, 3.526]]}}, "run_times": ["a learned potential's quench at 7 K/ps in LAMMPS, 4 melts to a run, 4 runs (398 to 403 atoms): 4,753 to 4,871 s each on 4 vCPUs (AMD EPYC).", "a learned potential's quench of 6 small cells in LAMMPS (80 atoms): 260 s on 4 vCPUs (AMD EPYC).", "r²SCAN relaxation, 6 runs (78 to 83 atoms): 19 to 54 s each on 16 vCPUs (AMD EPYC).", "r²SCAN single point, 6 runs (78 to 83 atoms): 6 to 11 s each on 16 vCPUs (AMD EPYC).", "HSE06 single point, 6 runs (78 to 83 atoms): 14 to 37 s each on 16 vCPUs (AMD EPYC, Intel Xeon)."]}